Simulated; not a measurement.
{"title": "Diffusion of I through TiSi, as an interstitial", "series": ["I in silicides, between the sites", "Light impurities in TiSi, between the sites"], "method": "Plane-wave PAW DFT in VASP 6.6.1, in a neutral periodic cell of the ideal crystal, of fixed size, with no spin–orbit coupling. The supercells have no spin, though PBEsol tested the guest's main structures for a moment. The learned potentials PET-MAD-S 1.6 and PET-OMat-S 1.0 proposed structures and shaped the optimiser's steps, and give none of the values. r²SCAN relaxed them with quicker settings: a coarse 2×2×2 k-mesh, a smearing of 0.2 eV, a cutoff of 400 eV, and softer PAW datasets, some with fewer semicore shells. Those also gave the guest's force constants, by central differences with the host held still. Its final energies are single points at 500 eV, with the recommended or harder datasets, on a 5×5×5 mesh in the coarse mesh's density (Harris's energy), extrapolated from a smearing of 0.1 eV to none. For those each structure was given any symmetry that it had within 0.1 Å, and stretched to those datasets' lattice, which was relaxed at 800 eV. r²SCAN+rVV10, PBEsol and RPBE gave single points at those structures on the coarse mesh, stretched to each one's own lattice (for r²SCAN+rVV10 only to first order, by the pressure), and take r²SCAN's correction for the mesh and its force constants. Each relaxed its own gases and elements.", "search": "Between them the potentials found 36 forms and tried 172 paths. r²SCAN's runs on those that could matter numbered 72 for single points, 6 for relaxations and 4 for searches for saddles. Each new saddle that converged was followed down to its ends. Twenty random cases were searched again, harder and from another seed but with the same potentials. They gave no path that was over 0.02 eV (1%) lower. The guest may push out a host atom that stays near, but the crystal has no other defect. In a real film, grain boundaries are often much faster than the lattice.", "definitions": "A migration barrier is the highest saddle of the lowest path found on which the guest can travel without end in those directions, over its lowest form. Directions are on the conventional cell's three axes. The diffusivity is a lone interstitial's, from harmonic transition-state theory for each hop found, summed over the crystal's network of them. It counts only the guest's own vibrations, and leaves out the host's, tunnelling, recrossing, expansion, melting and changes of phase. The theory fails where a barrier is under a few kT, and an error of 0.1 eV is 0.75 decades at 400 °C. The activation energy and D₀ are those of the tangent to ln D against 1/kT. The permeability is the interstitials' steady flux times a film's thickness, with 1 bar of each named gas on one side and no guest on the other. It assumes a dilute solution, surfaces in equilibrium with the gases, and that no compound of the guest forms, so under a reactive gas it's only a coefficient, to be scaled down to the guest's real activity. A relaxation volume is the defect's swelling of the crystal at a fixed shape: the rise in the cell's pressure times its volume, over the bulk modulus for an even scaling of the perfect crystal. A free crystal's can differ much where the crystal is anisotropic or its atoms shift under pressure, and a small one even in sign. The strain energy is roughly what the even swelling would release, and hasn't been taken off.", "known_errors": "We found no sound measurement for this sort of guest and host, so these values are unchecked. In tests, a still finer mesh moved barriers by up to 0.04 eV (3%) in eight cases, harder datasets at 600 eV by up to 0.01 eV (1%) in six, and a self-consistent density by as much in five. The fine mesh's own correction can be 0.2 eV (about 10%), so the path that the coarse one chose may not be quite the lowest. The cell's size wasn't tested. Relaxation volumes come from the coarse mesh, and were up to 12% off for five interstitials, and probably about 20% for copper's vacancy, though one doubtful test gave 50%. A hop that seemed to lie well under the highest had only one single point, which can miss its top.", "doubts": ["Some of these results are doubtful; see the notes after them."], "host": {"name": "TiSi", "structure": "FeB type", "space_group": "Pnma (62)", "r²SCAN lattice constants, Å": [6.513, 3.634, 4.994], "r²SCAN bulk modulus, under a uniform stretch with no relaxation, GPa": 155, "supercell": "96 sites, about 12 Å or more from their images", "formation energy, eV per atom": {"r²SCAN": -0.8, "r²SCAN+rVV10": -0.82, "PBEsol": -0.85, "RPBE": -0.74}, "r²SCAN mean Bader charges, e": {"Ti": 1.23, "Si": -1.23}}, "traps": "In r²SCAN, the Si vacancy binds this guest by 6.68 eV. In r²SCAN, the Ti vacancy binds this guest by 5.38 eV. That vacancy isn't a plain one: with the guest a host atom leaves its site. With vacancies in equilibrium, r²SCAN has at most about 10^-28 of the guests as interstitials at 400 °C. So a measured diffusivity would be that much lower, unless the guest moves faster with vacancies, which wasn't calculated. Such traps lower the effective diffusivity, but not the steady permeation by interstitials.", "values": {"migration barrier along [1 0 0], eV": {"static": {"r²SCAN": 2.09, "r²SCAN+rVV10": 2.13, "PBEsol": 2.09, "RPBE": 1.87}, "with zero-point energies": {"r²SCAN": 2.08, "r²SCAN+rVV10": 2.12, "PBEsol": 2.08, "RPBE": 1.86}}, "migration barrier in all three dimensions, eV": {"static": {"r²SCAN": 2.59, "r²SCAN+rVV10": 2.63, "PBEsol": 2.55, "RPBE": 2.33}, "with zero-point energies": {"r²SCAN": 2.59, "r²SCAN+rVV10": 2.63, "PBEsol": 2.55, "RPBE": 2.32}}, "agreement": "r²SCAN, r²SCAN+rVV10, PBEsol and RPBE put the lowest static barrier from 1.87 to 2.13 eV, a spread of 12% of r²SCAN's value.", "diffusivity in the fastest direction": {"direction, in r²SCAN at 400 °C": "along [1 0 0]", "log₁₀ D, with D in m²/s": {"100 °C": {"r²SCAN": -34.5, "r²SCAN+rVV10": -35.1, "PBEsol": -34.5, "RPBE": -31.5}, "400 °C": {"r²SCAN": -22.0, "r²SCAN+rVV10": -22.3, "PBEsol": -22.0, "RPBE": -20.4}, "800 °C": {"r²SCAN": -16.4, "r²SCAN+rVV10": -16.5, "PBEsol": -16.3, "RPBE": -15.3}}, "activation energy at 400 °C, eV": {"r²SCAN": 2.06, "r²SCAN+rVV10": 2.1, "PBEsol": 2.07, "RPBE": 1.84}, "log₁₀ D₀ at 400 °C, with D₀ in m²/s": {"r²SCAN": -6.7, "r²SCAN+rVV10": -6.6, "PBEsol": -6.5, "RPBE": -6.6}}, "diffusivity in the slowest direction": {"direction, in r²SCAN at 400 °C": "along [0 1 0]", "log₁₀ D, with D in m²/s": {"100 °C": {"r²SCAN": -41.9, "r²SCAN+rVV10": -42.5, "PBEsol": -41.4, "RPBE": -38.4}, "400 °C": {"r²SCAN": -26.3, "r²SCAN+rVV10": -26.6, "PBEsol": -26.1, "RPBE": -24.4}, "800 °C": {"r²SCAN": -19.2, "r²SCAN+rVV10": -19.4, "PBEsol": -19.0, "RPBE": -18.0}}, "activation energy at 400 °C, eV": {"r²SCAN": 2.58, "r²SCAN+rVV10": 2.62, "PBEsol": 2.54, "RPBE": 2.31}, "log₁₀ D₀ at 400 °C, with D₀ in m²/s": {"r²SCAN": -7.1, "r²SCAN+rVV10": -7.0, "PBEsol": -7.1, "RPBE": -7.1}}, "log₁₀ of the permeability in the fastest direction, in atoms m⁻¹ s⁻¹": {"under I₂": {"100 °C": {"r²SCAN": -123.0, "r²SCAN+rVV10": -120.5, "PBEsol": -110.8, "RPBE": -116.6}, "400 °C": {"r²SCAN": -60.4, "r²SCAN+rVV10": -59.0, "PBEsol": -53.6, "RPBE": -56.8}, "800 °C": {"r²SCAN": -31.4, "r²SCAN+rVV10": -30.5, "PBEsol": -27.0, "RPBE": -29.1}}, "under HI and H₂": {"100 °C": {"r²SCAN": -124.7, "r²SCAN+rVV10": -122.1, "PBEsol": -112.6, "RPBE": -117.8}, "400 °C": {"r²SCAN": -61.6, "r²SCAN+rVV10": -60.1, "PBEsol": -54.8, "RPBE": -57.7}, "800 °C": {"r²SCAN": -32.3, "r²SCAN+rVV10": -31.3, "PBEsol": -28.0, "RPBE": -29.8}}}}, "the lowest form, in r²SCAN": {"form": "The guest is on a site of Si, 0.21 Å from its centre. An atom of Si (3.4 Å from the guest) lies off the sites, or shares one.", "guest's nearest atoms' distances, Å": {"Ti": [2.6, 2.63, 2.66, 2.67, 2.75, 2.81, 2.91], "Si": [2.74, 2.78, 3.3, 3.37]}, "guest's Bader charge, e": -0.98, "guest's Bader volume, Å³": 23.8, "quanta of the guest's vibrations, meV": [19, 21, 22], "relaxation volume, Å³": 30.8, "strain energy of the fixed cell, eV": 0.32, "atoms around the guest (x y z from it, Å)": "Ti -0.86 -0.05 2.46; Ti -1.81 1.90 -0.26; Ti 1.59 1.89 1.00; Ti -1.78 -1.97 -0.26; Si 0.67 1.99 -1.76; Ti 1.29 -2.10 1.21; Si 0.75 -2.04 -1.73; Ti -0.71 -0.05 -2.71; Ti 2.43 0.27 -1.58; Si -3.17 -0.04 0.91; Si 2.77 -1.83 -0.57; Si 3.36 -0.04 0.92"}, "the highest saddle for travel along [1 0 0], in r²SCAN": {"on a hop in which": "an atom of Si moves 2.89 Å", "form": "The guest is on a site of Si, 0.43 Å from its centre. Site with no atom of its own within 0.7 Å: Ti (3.1 Å from the guest). An atom of Si (3.0 Å from the guest) lies off the sites, or shares one. An atom of Ti (3.5 Å from the guest) lies off the sites, or shares one.", "guest's nearest atoms' distances, Å": {"Ti": [2.49, 2.62, 2.63, 2.63, 2.8, 3.11], "Si": [2.84, 2.93, 2.95]}, "guest's Bader charge, e": -0.79, "guest's Bader volume, Å³": 23.4, "quanta of the guest's vibrations, meV": [18, 21, 23], "relaxation volume, Å³": 38.4, "strain energy of the fixed cell, eV": 0.5, "atoms around the guest (x y z from it, Å)": "Ti -0.94 0.03 2.30; Ti 1.60 1.94 0.73; Ti 1.63 -1.92 0.77; Ti -1.79 -1.86 -0.53; Ti -1.87 2.04 -0.42; Si 0.72 1.82 -2.05; Si 0.97 -2.02 -1.88; Si -1.44 0.84 -2.44; Ti 2.53 0.00 -1.81; Si -3.21 0.04 0.66; Si 3.38 0.03 0.64"}, "the highest saddle for travel in all three dimensions, in r²SCAN": {"on a hop in which": "the guest moves 1.89 Å", "form": "The guest lies 1.31 Å from the nearest site, which is one of Ti. Site with no atom of its own within 0.7 Å: Ti (1.3 Å from the guest). An atom of Ti (2.4 Å from the guest) lies off the sites, or shares one.", "guest's nearest atoms' distances, Å": {"Si": [2.35, 2.62, 3.05], "Ti": [2.38, 2.43, 2.66, 3.01]}, "guest's Bader charge, e": -0.91, "guest's Bader volume, Å³": 22.4, "quanta of the guest's vibrations across the path, meV": [23, 34], "relaxation volume, Å³": 38.4, "strain energy of the fixed cell, eV": 0.5, "atoms around the guest (x y z from it, Å)": "Si 0.25 0.92 -2.15; Ti -1.35 0.96 1.71; Ti 1.99 -1.28 -0.57; Si 0.86 -1.13 2.21; Ti -1.71 -1.09 -1.72; Ti 1.63 2.49 -0.49; Si -2.65 -1.13 1.01; Ti -0.69 -2.88 0.87; Si -3.14 0.78 -0.45; Si 0.20 -2.89 -1.59; Si 0.77 2.53 2.02; Si 0.82 -1.11 -3.12; Ti 2.67 0.72 2.08; Ti -1.67 2.59 -1.65"}, "path": {"about": "These hops can be repeated without end, with any steps between forms that differ by under 0.35 Å, which are taken to have no barrier and aren't listed. Energies here are r²SCAN's with the quicker settings, which can be 0.1 eV or more off, over form A, which is the lowest. A form with no energy wasn't fully relaxed in DFT, and its shape may be a learned potential's.", "forms": {"A": {"energy, eV": 0.0, "form": "The guest is on a site of Si, 0.21 Å from its centre. An atom of Si (3.4 Å from the guest) lies off the sites, or shares one.", "guest's nearest atoms' distances, Å": {"Ti": [2.6, 2.63, 2.66, 2.67, 2.75, 2.81, 2.91], "Si": [2.74, 2.78, 3.3, 3.37]}}, "B": {"energy, eV": 0.12, "form": "The guest is on a site of Si, 0.1 Å from its centre. Site with no atom of its own within 0.7 Å: Si (2.5 Å from the guest). An atom of Si (3.0 Å from the guest) lies off the sites, or shares one. An atom of Si (3.1 Å from the guest) lies off the sites, or shares one.", "guest's nearest atoms' distances, Å": {"Ti": [2.63, 2.68, 2.68, 2.7, 2.72, 2.84, 2.9], "Si": [2.71, 2.98, 3.06, 3.37]}}, "C": {"energy, eV": 0.22, "form": "The guest is on a site of Si, 0.11 Å from its centre. An atom of Si (3.4 Å from the guest) lies off the sites, or shares one.", "guest's nearest atoms' distances, Å": {"Ti": [2.64, 2.66, 2.67, 2.7, 2.73, 2.8, 2.85], "Si": [2.7, 2.82, 3.32]}}, "D": {"energy, eV": null, "form": "The guest is on a site of Si, 0.43 Å from its centre. An atom of Si (2.8 Å from the guest) lies off the sites, or shares one.", "guest's nearest atoms' distances, Å": {"Ti": [2.52, 2.61, 2.61, 2.8, 2.8, 2.93, 3.24], "Si": [2.79, 2.86, 2.86]}}, "E": {"energy, eV": null, "form": "The guest lies 0.98 Å from the nearest site, which is one of Si. Site with no atom of its own within 0.7 Å: Si (1.0 Å from the guest). An atom of Si (2.5 Å from the guest) lies off the sites, or shares one.", "guest's nearest atoms' distances, Å": {"Ti": [2.47, 2.47, 2.59, 2.63], "Si": [2.55, 2.7, 2.86, 2.86]}}, "F": {"energy, eV": 0.11, "form": "The guest is on a site of Si, 0.24 Å from its centre. An atom of Si (4.7 Å from the guest) lies off the sites, or shares one.", "guest's nearest atoms' distances, Å": {"Ti": [2.56, 2.63, 2.63, 2.68, 2.71, 2.71, 2.8], "Si": [2.76, 2.76, 3.26]}}}, "hops": [{"from": "A", "to": "B", "top, eV": null, "note": "No saddle was shown to join these forms. The path is a learned potential's or a straight one, which DFT checked only by single points."}, {"from": "B", "to": "C", "top, eV": null, "note": "No saddle was shown to join these forms. The path is a learned potential's or a straight one, which DFT checked only by single points."}, {"from": "C", "to": "D", "in which": "an atom of Si moves 2.89 Å", "top, eV": 2.11}, {"from": "D", "to": "E", "top, eV": null, "note": "No saddle was shown to join these forms. The path is a learned potential's or a straight one, which DFT checked only by single points."}, {"from": "E", "to": "F", "in which": "an atom of Si moves 2.29 Å and an atom of Si moves 2.07 Å", "top, eV": 1.9}, {"from": "F", "to": "A", "top, eV": null, "note": "No saddle was shown to join these forms. The path is a learned potential's or a straight one, which DFT checked only by single points."}]}, "notes_on_the_results": {"doubts": ["In the lowest interstitial at least one of the host's atoms has left its own site, which may take a high barrier. The values assume that such an atom stays near, though it may go off altogether and leave the guest with a vacancy. By the quicker settings, the guest in the undisturbed crystal lies about 2.0 eV higher, and would have a higher solution energy, a stronger binding to vacancies and perhaps a lower barrier, by up to that much.", "The fixed cell holds 0.32 eV of strain with the lowest interstitial, and in a larger one its energy would probably be lower by half of that or more.", "The fixed cell holds 0.50 eV of strain with the highest saddle, and in a larger one its energy would probably be lower by half of that or more.", "The fixed cell holds 0.50 eV of strain with the highest saddle of a further direction, and in a larger one its energy would probably be lower by half of that or more.", "At a limiting saddle it's mostly the host's atoms that move, so its prefactor assumes a quantum of 20 meV for them."]}, "run_times": ["a perfect crystal, relaxed in r²SCAN in VASP, 4 runs (2 to 8 atoms): 74 to 1,187 s each on 32 vCPUs (AMD EPYC, Intel Xeon).", "a perfect crystal, relaxed in PBEsol in VASP, 3 runs (2 to 8 atoms): 35 to 664 s each on 32 vCPUs (AMD EPYC).", "a perfect crystal, relaxed in RPBE in VASP, 3 runs (2 to 8 atoms): 33 to 858 s each on 32 vCPUs (AMD EPYC, Intel Xeon).", "a perfect crystal, relaxed in r²SCAN+rVV10 in VASP, 3 runs (2 to 8 atoms): 77 to 810 s each on 32 vCPUs (AMD EPYC, Intel Xeon).", "a reference gas, relaxed in r²SCAN in VASP, with its vibrations, 3 runs (2 atoms): 191 to 381 s each on 16 vCPUs (AMD EPYC, Intel Xeon).", "a reference gas, relaxed in PBEsol in VASP, with its vibrations, 3 runs (2 atoms): 65 to 195 s each on 16 vCPUs (AMD EPYC).", "a reference gas, relaxed in RPBE in VASP, with its vibrations, 3 runs (2 atoms): 65 to 102 s each on 16 vCPUs (AMD EPYC).", "a reference gas, relaxed in r²SCAN+rVV10 in VASP, with its vibrations, 3 runs (2 atoms): 435 to 550 s each on 16 vCPUs (AMD EPYC, Intel Xeon).", "single points in r²SCAN and r²SCAN+rVV10 in VASP, with Bader charges by critic2, and r²SCAN's levels on the fine mesh, 8 runs (96 to 97 atoms): 2,287 to 9,850 s each on 32 vCPUs (AMD EPYC, Intel Xeon).", "a PBEsol single point in VASP, on the coarse mesh, 8 runs (96 to 97 atoms): 491 to 587 s each on 16 vCPUs (AMD EPYC, Intel Xeon).", "a RPBE single point in VASP, on the coarse mesh, 8 runs (96 to 97 atoms): 429 to 1,565 s each on 16 vCPUs (AMD EPYC, Intel Xeon).", "a search for forms and paths with the learned potential PET-MAD-S 1.6, which only proposes structures (97 atoms): 1,213 s on 8 vCPUs (AMD EPYC).", "a search for forms and paths with the learned potential PET-OMat-S 1.0, which only proposes structures (97 atoms): 546 s on 8 vCPUs (Intel Xeon).", "the choice of the next runs, with any further paths from the learned potential PET-MAD-S 1.6, 11 runs: 2 to 6 s each on 4 vCPUs (AMD EPYC, Intel Xeon).", "a r²SCAN single point in VASP, to screen a proposed structure, 72 runs (97 atoms): 360 to 1,160 s each on 16 vCPUs (AMD EPYC, Intel Xeon).", "a r²SCAN relaxation in VASP, with the guest's force constants, 6 runs (97 atoms): 1,167 to 1,792 s each on 32 vCPUs (AMD EPYC, Intel Xeon).", "a r²SCAN search for a saddle in VASP, with the guest's force constants and a descent to its ends, 4 runs (97 atoms): 2,760 to 11,665 s each on 32 vCPUs (AMD EPYC).", "PBEsol single points in VASP, with and without spin, 2 runs (97 atoms): 1,361 to 2,775 s each on 16 vCPUs (AMD EPYC)."]}